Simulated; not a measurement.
{"series": "Wet etching by two HF, with 3 further water molecules: Si(OH)–NHSiH₃, with OH or NHSiH₃ on the centre", "what_changes": "the number of NHSiH₃ groups on the centre", "about": "These values are gathered from the members' own records, and the series may have further members that aren't given here. A pair of members is compared in the methods that have both. The methods disagree on it if two put it in opposite orders, each by more than any stated margin, and it's otherwise too close to tell if one is within that margin. Signs are counted likewise. A percentage is null where the mean size is within the margin. Agreement between methods doesn't show that they're right.", "quantities": [{"quantity": "the free-energy barrier at 25 °C, in kJ/mol, as the largest rise from the separate reactants, their complex or an intermediate", "methods_and_checks": ["Each cluster is a free molecule, whose name gives the bond that breaks after a dash, or as atoms 1 and 2 of its SMILES, and one step's rate isn't a film's etch rate. The functionals' values are def2-TZVPD single points by PySCF 2.15.1, in SMD water unless another continuum is named, on B3LYP-D4's structures, which a learned potential proposed, and with B3LYP-D4's vibrations. Any CCSD(T) is Psi4 1.11's DLPNO, with MP2's correction to the basis limit and ωB97M-V's solvation. The separate reactants are the cluster alone, and the etchant with its waters, each at 1 mol/L but for water, which is pure. Every method's barrier is along the path whose top is the lowest found by ωB97M-V, though it may start from a minimum beside that path, and every method's highest free energy is on that same path, which needn't be the lowest by the other methods. These calculations missed their check against measurements. ωB97M-V's barriers are 13 kJ/mol (17%) off on average for molecules in water, and order 49 of 53 clearly different pairs rightly, but its differences are about as far off as the measured ones are large. Against films' etch rates it's 27 kJ/mol (30%) off for Si, Ge and their compounds, and 44 (54%) too low for metals' oxides. It orders only 24 of 35 clear pairs of films rightly, and wrongly makes nitride faster than silica in dilute HF, and Ge slower than Si in H₂O₂.", "The etchant's parts start together, and the cost of bringing them together from a dilute bath is left out."], "members": [{"member": "Si(OH)₃–NHSiH₃", "note": "Associative. Its zero leaves out the coming together of HF and HF from a dilute bath, whose free energy is +4 kJ/mol by ωB97M-V at 1 mol/L, from three waters round each.", "ωB97M-V": 32.3, "PBE0-D3(BJ)": 38.1, "r²SCAN-D4": 28.4, "LC-ωPBE-D3(BJ)": 38.4, "ωB97M-V in C-PCM": 34.5}, {"member": "Si(NHSiH₃)(OH)₂–NHSiH₃", "note": "Associative. Its zero leaves out the coming together of HF and HF from a dilute bath, whose free energy is +4 kJ/mol by ωB97M-V at 1 mol/L, from three waters round each.", "ωB97M-V": 43.5, "PBE0-D3(BJ)": 49.1, "r²SCAN-D4": 46.2, "LC-ωPBE-D3(BJ)": 46.7, "ωB97M-V in C-PCM": 43.8}, {"member": "Si(NHSiH₃)₂(OH)–NHSiH₃", "note": "Associative. Its zero leaves out the coming together of HF and HF from a dilute bath, whose free energy is +4 kJ/mol by ωB97M-V at 1 mol/L, from three waters round each. Its record lists a doubt.", "ωB97M-V": 39.6, "PBE0-D3(BJ)": 49.8, "r²SCAN-D4": 40.6, "LC-ωPBE-D3(BJ)": 47.1, "ωB97M-V in C-PCM": 41.6}], "agreement": {"margin": 4.0, "all methods": {"on_each_member's_sign": {"agree": 3, "disagree": 0}, "on_each_pair's_order": {"agree": 2, "disagree": 0, "too_close_to_tell": 1}}, "PBE0-D3(BJ) against ωB97M-V": {"on_each_member's_sign": {"agree": 3, "disagree": 0}, "on_each_pair's_order": {"agree": 2, "disagree": 0, "too_close_to_tell": 1}, "mean_difference": 7.2, "mean_absolute_difference_as_percent_of_the_mean_size": 18.7, "mean_absolute_difference_in_changes_between_members_as_percent_of_their_mean_size": 41.1}, "r²SCAN-D4 against ωB97M-V": {"on_each_member's_sign": {"agree": 3, "disagree": 0}, "on_each_pair's_order": {"agree": 2, "disagree": 0, "too_close_to_tell": 1}, "mean_difference": -0.0667, "mean_absolute_difference_as_percent_of_the_mean_size": 6.6, "mean_absolute_difference_in_changes_between_members_as_percent_of_their_mean_size": 58.9}, "LC-ωPBE-D3(BJ) against ωB97M-V": {"on_each_member's_sign": {"agree": 3, "disagree": 0}, "on_each_pair's_order": {"agree": 2, "disagree": 0, "too_close_to_tell": 1}, "mean_difference": 5.6, "mean_absolute_difference_as_percent_of_the_mean_size": 14.6, "mean_absolute_difference_in_changes_between_members_as_percent_of_their_mean_size": 38.4}, "ωB97M-V in C-PCM against ωB97M-V": {"on_each_member's_sign": {"agree": 3, "disagree": 0}, "on_each_pair's_order": {"agree": 2, "disagree": 0, "too_close_to_tell": 1}, "mean_difference": 1.5, "mean_absolute_difference_as_percent_of_the_mean_size": 3.9, "mean_absolute_difference_in_changes_between_members_as_percent_of_their_mean_size": 17.0}}}, {"quantity": "the path's highest free energy above the separate reactants at 25 °C, in kJ/mol", "methods_and_checks": ["Each cluster is a free molecule, whose name gives the bond that breaks after a dash, or as atoms 1 and 2 of its SMILES, and one step's rate isn't a film's etch rate. The functionals' values are def2-TZVPD single points by PySCF 2.15.1, in SMD water unless another continuum is named, on B3LYP-D4's structures, which a learned potential proposed, and with B3LYP-D4's vibrations. Any CCSD(T) is Psi4 1.11's DLPNO, with MP2's correction to the basis limit and ωB97M-V's solvation. The separate reactants are the cluster alone, and the etchant with its waters, each at 1 mol/L but for water, which is pure. Every method's barrier is along the path whose top is the lowest found by ωB97M-V, though it may start from a minimum beside that path, and every method's highest free energy is on that same path, which needn't be the lowest by the other methods. These calculations missed their check against measurements. ωB97M-V's barriers are 13 kJ/mol (17%) off on average for molecules in water, and order 49 of 53 clearly different pairs rightly, but its differences are about as far off as the measured ones are large. Against films' etch rates it's 27 kJ/mol (30%) off for Si, Ge and their compounds, and 44 (54%) too low for metals' oxides. It orders only 24 of 35 clear pairs of films rightly, and wrongly makes nitride faster than silica in dilute HF, and Ge slower than Si in H₂O₂.", "The etchant's parts start together, and the cost of bringing them together from a dilute bath is left out."], "members": [{"member": "Si(OH)₃–NHSiH₃", "ωB97M-V": 32.3, "PBE0-D3(BJ)": 38.1, "r²SCAN-D4": 28.4, "LC-ωPBE-D3(BJ)": 38.4, "ωB97M-V in C-PCM": 34.5}, {"member": "Si(NHSiH₃)(OH)₂–NHSiH₃", "ωB97M-V": 43.5, "PBE0-D3(BJ)": 49.1, "r²SCAN-D4": 46.2, "LC-ωPBE-D3(BJ)": 46.7, "ωB97M-V in C-PCM": 43.8}, {"member": "Si(NHSiH₃)₂(OH)–NHSiH₃", "ωB97M-V": 39.6, "PBE0-D3(BJ)": 49.8, "r²SCAN-D4": 40.6, "LC-ωPBE-D3(BJ)": 47.1, "ωB97M-V in C-PCM": 41.6}], "agreement": {"margin": 4.0, "all methods": {"on_each_member's_sign": {"agree": 3, "disagree": 0}, "on_each_pair's_order": {"agree": 2, "disagree": 0, "too_close_to_tell": 1}}, "PBE0-D3(BJ) against ωB97M-V": {"on_each_member's_sign": {"agree": 3, "disagree": 0}, "on_each_pair's_order": {"agree": 2, "disagree": 0, "too_close_to_tell": 1}, "mean_difference": 7.2, "mean_absolute_difference_as_percent_of_the_mean_size": 18.7, "mean_absolute_difference_in_changes_between_members_as_percent_of_their_mean_size": 41.1}, "r²SCAN-D4 against ωB97M-V": {"on_each_member's_sign": {"agree": 3, "disagree": 0}, "on_each_pair's_order": {"agree": 2, "disagree": 0, "too_close_to_tell": 1}, "mean_difference": -0.0667, "mean_absolute_difference_as_percent_of_the_mean_size": 6.6, "mean_absolute_difference_in_changes_between_members_as_percent_of_their_mean_size": 58.9}, "LC-ωPBE-D3(BJ) against ωB97M-V": {"on_each_member's_sign": {"agree": 3, "disagree": 0}, "on_each_pair's_order": {"agree": 2, "disagree": 0, "too_close_to_tell": 1}, "mean_difference": 5.6, "mean_absolute_difference_as_percent_of_the_mean_size": 14.6, "mean_absolute_difference_in_changes_between_members_as_percent_of_their_mean_size": 38.4}, "ωB97M-V in C-PCM against ωB97M-V": {"on_each_member's_sign": {"agree": 3, "disagree": 0}, "on_each_pair's_order": {"agree": 2, "disagree": 0, "too_close_to_tell": 1}, "mean_difference": 1.5, "mean_absolute_difference_as_percent_of_the_mean_size": 3.9, "mean_absolute_difference_in_changes_between_members_as_percent_of_their_mean_size": 17.0}}}]}